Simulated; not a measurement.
{"series": "The cleavage of diamond-cubic crystals on (3 1 1)", "what_changes": "the crystal", "about": "These values are gathered from the members' own records, and the series may have further members that aren't given here. A pair of members is compared in the methods that have both. The methods disagree on it if two put it in opposite orders, each by more than any stated margin, and it's otherwise too close to tell if one is within that margin. Signs are counted likewise. A percentage is null where the mean size is within the margin. Agreement between methods doesn't show that they're right.", "quantities": [{"quantity": "the lowest relaxed work of separation, in J/m²", "methods_and_checks": ["The work of separation is the energy to part the crystal at a cut, per unit area, and so is the sum of the two new faces' energies. The rigid one moves the two sides apart with no atom relaxed, and the traction is its slope with the opening. r²SCAN relaxed a member in VASP 6.6.1 (a patched build), and any other functional is a single point on its structures, strained to its own lattice but for HSE06 and r²SCAN+rVV10. On the cases calculated so far, the main method missed its check against published measurements, most of them taken from abstracts or at second hand: Griffith's toughness was off by 31% (0.18 MPa√m) at the median of 37 measured planes of brittle crystals, and too low in 25, and the order was right in 92% of the pairs whose measurements differ by over 30%. The plane of lowest toughness was one that is seen to cleave most readily in 36 of 47 crystals."], "members": [{"member": "C", "note": "From either of two starts, a single point for PBEsol's value kept under half the moments of the state that it repeats, so it may be another magnetic state's.", "r2SCAN": 9.42, "PBEsol": 9.42, "r2SCAN+rVV10": 10.16, "HSE06": 9.74}, {"member": "Si", "note": "From either of two starts, a single point for PBEsol's value kept under half the moments of the state that it repeats, so it may be another magnetic state's.", "r2SCAN": 3.0, "PBEsol": 2.73, "r2SCAN+rVV10": 3.27, "HSE06": 3.0}, {"member": "Ge", "note": "From either of two starts, a single point for PBEsol's value kept under half the moments of the state that it repeats, so it may be another magnetic state's. HSE06 wasn't run in the wider cell.", "r2SCAN": 2.23, "PBEsol": 2.02, "r2SCAN+rVV10": 2.51}], "agreement": {"margin": 0.03, "all methods": {"on_each_member's_sign": {"agree": 3, "disagree": 0}, "on_each_pair's_order": {"agree": 3, "disagree": 0}}, "PBEsol against r2SCAN": {"on_each_member's_sign": {"agree": 3, "disagree": 0}, "on_each_pair's_order": {"agree": 3, "disagree": 0}, "mean_difference": -0.16, "mean_absolute_difference_as_percent_of_the_mean_size": 3.3, "mean_absolute_difference_in_changes_between_members_as_percent_of_their_mean_size": 3.8}, "r2SCAN+rVV10 against r2SCAN": {"on_each_member's_sign": {"agree": 3, "disagree": 0}, "on_each_pair's_order": {"agree": 3, "disagree": 0}, "mean_difference": 0.43, "mean_absolute_difference_as_percent_of_the_mean_size": 8.8, "mean_absolute_difference_in_changes_between_members_as_percent_of_their_mean_size": 6.5}, "HSE06 against r2SCAN": {"on_each_member's_sign": {"agree": 2, "disagree": 0}, "on_each_pair's_order": {"agree": 1, "disagree": 0}, "mean_difference": 0.16, "mean_absolute_difference_as_percent_of_the_mean_size": 2.6, "mean_absolute_difference_in_changes_between_members_as_percent_of_their_mean_size": 5.0}}}, {"quantity": "the rigid work of separation, in J/m²", "methods_and_checks": ["The work of separation is the energy to part the crystal at a cut, per unit area, and so is the sum of the two new faces' energies. The rigid one moves the two sides apart with no atom relaxed, and the traction is its slope with the opening. r²SCAN relaxed a member in VASP 6.6.1 (a patched build), and any other functional is a single point on its structures, strained to its own lattice but for HSE06 and r²SCAN+rVV10. On the cases calculated so far, the main method missed its check against published measurements, most of them taken from abstracts or at second hand: Griffith's toughness was off by 31% (0.18 MPa√m) at the median of 37 measured planes of brittle crystals, and too low in 25, and the order was right in 92% of the pairs whose measurements differ by over 30%. The plane of lowest toughness was one that is seen to cleave most readily in 36 of 47 crystals."], "members": [{"member": "C", "note": "From either of two starts, a single point for PBEsol's value kept under half the moments of the state that it repeats, so it may be another magnetic state's.", "r2SCAN": 15.69, "PBEsol": 15.79, "r2SCAN+rVV10": 16.38}, {"member": "Si", "note": "From either of two starts, a single point for PBEsol's value kept under half the moments of the state that it repeats, so it may be another magnetic state's.", "r2SCAN": 4.55, "PBEsol": 4.39, "r2SCAN+rVV10": 4.83}, {"member": "Ge", "note": "From either of two starts, a single point for PBEsol's value kept under half the moments of the state that it repeats, so it may be another magnetic state's. HSE06 wasn't run in the wider cell.", "r2SCAN": 3.32, "PBEsol": 3.15, "r2SCAN+rVV10": 3.61}], "agreement": {"margin": 0.03, "all methods": {"on_each_member's_sign": {"agree": 3, "disagree": 0}, "on_each_pair's_order": {"agree": 3, "disagree": 0}}, "PBEsol against r2SCAN": {"on_each_member's_sign": {"agree": 3, "disagree": 0}, "on_each_pair's_order": {"agree": 3, "disagree": 0}, "mean_difference": -0.0767, "mean_absolute_difference_as_percent_of_the_mean_size": 1.8, "mean_absolute_difference_in_changes_between_members_as_percent_of_their_mean_size": 2.2}, "r2SCAN+rVV10 against r2SCAN": {"on_each_member's_sign": {"agree": 3, "disagree": 0}, "on_each_pair's_order": {"agree": 3, "disagree": 0}, "mean_difference": 0.42, "mean_absolute_difference_as_percent_of_the_mean_size": 5.3, "mean_absolute_difference_in_changes_between_members_as_percent_of_their_mean_size": 3.3}}}, {"quantity": "the peak of the rigid traction, in GPa", "methods_and_checks": ["The work of separation is the energy to part the crystal at a cut, per unit area, and so is the sum of the two new faces' energies. The rigid one moves the two sides apart with no atom relaxed, and the traction is its slope with the opening. r²SCAN relaxed a member in VASP 6.6.1 (a patched build), and any other functional is a single point on its structures, strained to its own lattice but for HSE06 and r²SCAN+rVV10. On the cases calculated so far, the main method missed its check against published measurements, most of them taken from abstracts or at second hand: Griffith's toughness was off by 31% (0.18 MPa√m) at the median of 37 measured planes of brittle crystals, and too low in 25, and the order was right in 92% of the pairs whose measurements differ by over 30%. The plane of lowest toughness was one that is seen to cleave most readily in 36 of 47 crystals."], "members": [{"member": "C", "note": "From either of two starts, a single point for PBEsol's value kept under half the moments of the state that it repeats, so it may be another magnetic state's.", "r2SCAN": 189.1, "PBEsol": 184.1, "r2SCAN+rVV10": 190.0}, {"member": "Si", "note": "From either of two starts, a single point for PBEsol's value kept under half the moments of the state that it repeats, so it may be another magnetic state's.", "r2SCAN": 29.3, "PBEsol": 27.6, "r2SCAN+rVV10": 29.7}, {"member": "Ge", "note": "From either of two starts, a single point for PBEsol's value kept under half the moments of the state that it repeats, so it may be another magnetic state's. HSE06 wasn't run in the wider cell.", "r2SCAN": 21.4, "PBEsol": 19.8, "r2SCAN+rVV10": 22.1}], "agreement": {"margin": 0.3, "all methods": {"on_each_member's_sign": {"agree": 3, "disagree": 0}, "on_each_pair's_order": {"agree": 3, "disagree": 0}}, "PBEsol against r2SCAN": {"on_each_member's_sign": {"agree": 3, "disagree": 0}, "on_each_pair's_order": {"agree": 3, "disagree": 0}, "mean_difference": -2.77, "mean_absolute_difference_as_percent_of_the_mean_size": 3.5, "mean_absolute_difference_in_changes_between_members_as_percent_of_their_mean_size": 2.0}, "r2SCAN+rVV10 against r2SCAN": {"on_each_member's_sign": {"agree": 3, "disagree": 0}, "on_each_pair's_order": {"agree": 3, "disagree": 0}, "mean_difference": 0.667, "mean_absolute_difference_as_percent_of_the_mean_size": 0.8, "mean_absolute_difference_in_changes_between_members_as_percent_of_their_mean_size": 0.3}}}, {"quantity": "Griffith's toughness at its least, in MPa√m", "methods_and_checks": ["The work of separation is the energy to part the crystal at a cut, per unit area, and so is the sum of the two new faces' energies. The rigid one moves the two sides apart with no atom relaxed, and the traction is its slope with the opening. r²SCAN relaxed a member in VASP 6.6.1 (a patched build), and any other functional is a single point on its structures, strained to its own lattice but for HSE06 and r²SCAN+rVV10. On the cases calculated so far, the main method missed its check against published measurements, most of them taken from abstracts or at second hand: Griffith's toughness was off by 31% (0.18 MPa√m) at the median of 37 measured planes of brittle crystals, and too low in 25, and the order was right in 92% of the pairs whose measurements differ by over 30%. The plane of lowest toughness was one that is seen to cleave most readily in 36 of 47 crystals."], "members": [{"member": "C", "note": "From either of two starts, a single point for PBEsol's value kept under half the moments of the state that it repeats, so it may be another magnetic state's.", "r2SCAN": 3.32}, {"member": "Si", "note": "From either of two starts, a single point for PBEsol's value kept under half the moments of the state that it repeats, so it may be another magnetic state's.", "r2SCAN": 0.72}, {"member": "Ge", "note": "From either of two starts, a single point for PBEsol's value kept under half the moments of the state that it repeats, so it may be another magnetic state's. HSE06 wasn't run in the wider cell.", "r2SCAN": 0.54}]}]}